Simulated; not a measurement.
{"property": "segregation of a dopant, solute or vacancy to a planar fault", "host": "Pt", "host_structure": "fcc", "fault": "top of the slip by 1/6[1 1 -2] on (1 1 1)", "guest": "La on a site of Pt", "series": ["Guests on sites of Pt at the top of the slip by 1/6[1 1 -2] on (1 1 1) in fcc Pt"], "definition": "A segregation energy is that of the cell with the guest at a site, less that with it at the reference, 10.3 Å from the fault's middle. A negative one means that the fault binds the guest. The crystal has slipped by 0.88 of the vector, where its energy is highest, so a negative one lowers the barrier to slip.", "method": "r²SCAN, with plane waves and PAW, in a fixed periodic cell of 120 sites, in which the faults lie 23 Å apart and the guest 9.7 Å from its images. The learned potential PET-MAD, which knows no charge, relaxed 15 starts, with the guest or its neighbours pushed off each site. r²SCAN relaxed every atom, from each ideal site, keeping each start's symmetry, with each atomic plane's centre held sideways. The plane waves faded out smoothly about a cutoff of 570 eV, with Gaussian smearing of 0.2 eV, and energies are taken to zero width. It was relaxed on 4×4×1 k-points, and its energy is on 7×7×2. The DFT code's search for lower electronic states ran on each final structure, on the coarser mesh, and included magnetic ones. PBEsol and RPBE repeated the main sites as single points on r²SCAN's structures, at 330 and 330 eV. The structures were scaled by 0.994 for PBEsol and 1.013 for RPBE, which brings the pure host to that functional's own volume. There is no spin–orbit coupling, and no vibration or temperature. Neighbours are listed out to 3.40 Å, or to 1.22 times the nearest one's distance if that is more.", "known_errors": "These segregation energies haven't been checked against measurements. Wider or longer cells, or denser k-meshes, moved the energies of ten substitutional solutes in nonmagnetic elemental metals by 0.005 eV (5%) on average, and at most by 0.02. Larger cells weren't tried in compounds. A search with three times the starts and no symmetry changed one of 13 cases drawn at random, none of them an interstitial, by over 0.01 eV. That was Ni in TiN, by 0.06, which can leave its site in several directions. A metal's expansion is an estimate, corrected by the finer mesh's stress and a guessed stiffness, and can differ by 0.05 Å from its relaxed structure's.", "segregation_energy_on_the_site_nearest_the_fault's_middle_eV": {"r2SCAN": -0.54, "PBEsol": -0.465, "RPBE": -0.454}, "agreement": "The methods agree on the sign. They span 0.086, or 18% of their mean size.", "sites": [{"height_ang": -1.17, "segregation_energy_eV": {"r2SCAN": -0.54, "PBEsol": -0.465, "RPBE": -0.454}, "r2SCAN": {"without_the_guest": {"neighbours_ang": "8 Pt at 2.787, 3 Pt at 2.806, 1 Pt at 2.950", "bader_charge_e": -0.01}, "neighbours_ang": "2 Pt at 2.849, 2 Pt at 2.867, 2 Pt at 2.873, 1 Pt at 2.885, 1 Pt at 2.890, 2 Pt at 2.948, 2 Pt at 2.955", "move_off_the_site_ang": 0.13, "bader_charge_e": 1.5, "segregation_on_the_coarser_mesh_eV": -0.555}}, {"height_ang": -3.47, "segregation_energy_eV": {"r2SCAN": -0.368, "PBEsol": -0.298, "RPBE": -0.303}, "r2SCAN": {"without_the_guest": {"neighbours_ang": "3 Pt at 2.782, 6 Pt at 2.787, 3 Pt at 2.806", "bader_charge_e": 0.01}, "neighbours_ang": "2 Pt at 2.846, 4 Pt at 2.854, 1 Pt at 2.865, 1 Pt at 2.871, 1 Pt at 2.877, 3 Pt at 2.946", "move_off_the_site_ang": 0.16, "bader_charge_e": 1.49, "segregation_on_the_coarser_mesh_eV": -0.378}}, {"height_ang": -5.74, "segregation_energy_eV": {"r2SCAN": -0.031}, "r2SCAN": {"without_the_guest": {"neighbours_ang": "6 Pt at 2.784, 6 Pt at 2.787", "bader_charge_e": 0.0}, "neighbours_ang": "6 Pt at 2.845, 3 Pt at 2.870, 3 Pt at 2.880", "move_off_the_site_ang": 0.01, "bader_charge_e": 1.48, "segregation_on_the_coarser_mesh_eV": -0.039}}, {"height_ang": -8.01, "segregation_energy_eV": {"r2SCAN": 0.019}, "r2SCAN": {"without_the_guest": {"neighbours_ang": "12 Pt at 2.786", "bader_charge_e": 0.0}, "neighbours_ang": "6 Pt at 2.846, 3 Pt at 2.874, 3 Pt at 2.880", "move_off_the_site_ang": 0.01, "bader_charge_e": 1.48, "segregation_on_the_coarser_mesh_eV": 0.011}}, {"height_ang": -10.29, "role": "the reference", "stands_at_eV": 0.0, "r2SCAN": {"without_the_guest": {"neighbours_ang": "12 Pt at 2.787", "bader_charge_e": 0.0}, "neighbours_ang": "6 Pt at 2.847, 5 Pt at 2.879, 1 Pt at 2.882", "move_off_the_site_ang": 0.0, "bader_charge_e": 1.48}}], "change_in_the_fault's_energy_for_each_percent_of_those_sites_mJ_per_m2": {"about": "It's an estimate for dilute guests spread at random, with no segregation. One part sums the energies on the 6 atomic planes of Pt nearest the fault, and is uncertain by about 2.7, from the reference alone. The other is from the fault's own stress, as each per cent changes the lattice by +0.285%, taken as alike along all axes.", "r2SCAN": -32.3, "its_parts": {"from_the_sites": -44.7, "from_the_lattice": 12.4}}, "relaxation_volume_at_the_reference_from_the_cell's_pressure_r2SCAN_ang3": 13.1, "clean_fault_r2SCAN": {"energy_mJ_per_m2": 338, "expansion_along_the_normal_ang": 0.09, "volume_for_each_site_ang3": 15.37}, "perfect_crystal_r2SCAN": {"space_group": "Fm-3m (225)", "unstrained_cell_to_which_the_indices_refer": {"a_ang": 3.942, "b_ang": 3.942, "c_ang": 3.942, "alpha": 90.0, "beta": 90.0, "gamma": 90.0}, "bulk_modulus_at_fixed_shape_and_sites_GPa": 271}, "structures_r2SCAN": {"about": "The atoms are those nearest the guest, in Å from it, with z along the fault's normal.", "cell_ang": [[8.361, -4.827, 0.0], [0.0, 9.655, 0.0], [-0.167, 1.513, 22.847]], "at_a_height_of_-1.17_ang": ["La 0.000 0.000 0.000", "Pt -1.380 2.488 -0.110", "Pt 1.467 -2.441 -0.118", "Pt 1.334 -0.975 2.343", "Pt -0.174 1.641 2.346", "Pt -1.463 -2.468 -0.128", "Pt -2.871 -0.041 -0.123", "Pt 1.427 2.503 -0.151", "Pt 2.885 -0.020 -0.155", "Pt -1.405 -0.816 -2.458", "Pt 0.010 1.629 -2.460", "Pt 1.420 -0.814 -2.461", "Pt -1.618 -0.937 2.289", "Pt 2.572 1.482 2.192", "Pt -2.903 1.500 2.215", "Pt -0.151 -3.269 2.211", "Pt -2.753 1.601 -2.422", "Pt 0.010 -3.193 -2.425", "Pt 2.776 1.602 -2.442", "Pt -0.160 -0.095 4.542", "Pt 1.235 3.970 2.216", "Pt 4.057 -0.921 2.214", "Pt -4.136 2.400 -0.138", "Pt 0.015 -4.787 -0.138", "Pt 4.159 2.395 -0.151", "Pt -1.556 3.994 2.227", "Pt 2.683 -3.350 2.224", "Pt -1.374 4.036 -2.451", "Pt -2.793 -3.219 -2.458", "Pt 2.814 -3.211 -2.453"], "at_the_reference": ["La 0.000 0.000 0.000", "Pt 1.423 2.463 0.006", "Pt -1.424 2.463 0.007", "Pt 2.846 -0.003 0.002", "Pt -2.847 -0.003 0.004", "Pt -1.424 -2.468 0.001", "Pt 1.422 -2.468 0.001", "Pt -0.001 1.651 -2.355", "Pt 1.430 0.823 2.359", "Pt 1.432 -0.831 -2.354", "Pt -1.433 -0.831 -2.354", "Pt -1.432 0.823 2.359", "Pt -0.001 -1.657 2.358", "Pt 2.771 1.600 -2.284", "Pt -2.772 1.599 -2.283", "Pt 2.772 -1.603 2.289", "Pt -2.773 -1.604 2.288", "Pt -0.001 -3.206 -2.286", "Pt 0.000 3.201 2.292", "Pt 4.180 2.411 0.002", "Pt -0.001 4.825 0.004", "Pt 4.180 -2.416 0.003", "Pt -1.392 4.040 -2.295", "Pt 4.195 -0.818 -2.296", "Pt 2.804 3.223 2.301", "Pt -4.194 0.815 2.301", "Pt -2.806 -3.227 -2.297", "Pt 2.805 -3.227 -2.297", "Pt -2.805 3.223 2.302", "Pt 1.392 -4.044 2.302"]}, "run_times": ["r²SCAN relaxation of the perfect crystal, in the DFT code (1 atoms): 16 s on 8 vCPUs (AMD EPYC).", "r²SCAN single points of the perfect crystal, in the DFT code (10 atoms): 279 s on 8 vCPUs (AMD EPYC).", "r²SCAN relaxations and single points along a slip, in the DFT code, 2 runs (10 atoms): 552 to 7,448 s each on 16 vCPUs (Intel Xeon, Intel Xeon 6975P-C).", "a search of a guest's sites and forms on the learned potential PET-MAD (120 atoms): 34 s on 16 vCPUs (Intel Xeon).", "r²SCAN runs of the wide cell without a guest, in the DFT code, 2 runs (120 atoms): 201 to 2,115 s each on 16 vCPUs (AMD EPYC, Intel Xeon 6975P-C).", "r²SCAN relaxation and single point of a guest at one site, in the DFT code (120 atoms): 2,819 s on 32 vCPUs (Intel Xeon).", "r²SCAN relaxation and single point of a guest at one site, in the DFT code, 4 runs (120 atoms): 100 to 121 s each on one H100.", "PBEsol search for the perfect crystal's volume, in the DFT code (1 atoms): 5 s on 8 vCPUs (AMD EPYC).", "PBEsol single points on r²SCAN's structures, in the DFT code, 3 runs (120 atoms): 1,068 to 3,301 s each on 16 vCPUs (AMD EPYC 9755, Intel Xeon).", "RPBE search for the perfect crystal's volume, in the DFT code (1 atoms): 5 s on 8 vCPUs (AMD EPYC).", "RPBE single points on r²SCAN's structures, in the DFT code, 3 runs (120 atoms): 1,174 to 3,694 s each on 16 vCPUs (AMD EPYC 9755, Intel Xeon)."]}